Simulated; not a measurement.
{"material": "Fd-3m Si(100) on Pna2₁ ZnGeN₂(010)", "family": "junctions of semiconductors and insulators", "design": {"substrate": "ZnGeN2", "film": "Si", "fit": 1}, "method": "One abrupt interface between two stoichiometric slabs in vacuum, at 0 K, with the film strained to the substrate. Indices are on the axes of each space group's standard setting. Each crystal was relaxed beforehand in r²SCAN+rVV10 in VASP. The learned potential PET-MAD ranked its faces and endings, and with D3 chose the arrangement, and but for magnetic metals and some other magnets set the film's thinning and inner displacements and each slab's far face, which DFT holds as they are. r²SCAN+rVV10 in our DFT code (PAW, 480 eV, dipole correction) relaxed up to 6 Å on each side of the interface, and the same atoms of each slab alone, for up to three pairs of endings. The values are those of the pair with the highest work of separation less the cost of its two cuts, which is the potential's less what the bare slabs gain in DFT. Band edges are those of the unstrained bulk crystals in HSE06, plus any spin–orbit shift from r²SCAN in VASP, lined up by the atoms' potentials in each slab's middle, and followed to the interface along any field there.", "check_against_measurements": {"summary": "The valence offsets were compared with published measurements on 103 pairs, whatever face was measured, and the conduction offsets on 40, many of them derived from measured gaps. They were 0.91 and 0.93 eV off (root mean square). Half of the valence offsets were within 0.38 eV, but 19 missed by over 1 eV, and the worst by 3.9 eV. Sorted afterwards, those with a face that is said to be made neutral by a partly filled plane, or with a warning of a field, did no better than predicting no change, and those with a gap of over 6 eV were about 1.2 eV off. The work and the dipole are unchecked. About a fifth of the library was added after this comparison: most of its magnets, ordered alloys and semimetals, every crystal of over 24 atoms, and those with Pr, Nd or a noble gas.", "properties": {"valence offset": {"bar": "missed, with a mean error in a change of 0.92 eV, against a bar of 0.35 and 1.76 for predicting no change", "least_change_taken_as_resolved": "0.95 eV"}, "conduction offset": {"bar": "missed, with a mean error in a change of 0.70 eV, against a bar of 0.35 and 1.42 for predicting no change", "least_change_taken_as_resolved": "0.95 eV"}}}, "known_limit": "Our DFT code often warns that a k-mesh, which is shifted off Γ, lacks the crystal's symmetry. For 107 bulk crystals with that warning, the HSE06 gaps were within 0.1 eV of VASP's. Its effect on the slabs is untested.", "warnings": ["Nothing tests how far the two crystals would react in time, or whether this interface could be grown. Other faces, endings or oxygen contents can give very different values."], "caution": "Some of these results are doubtful; see the notes after them.", "substrate": {"formula": "ZnGeN2", "space_group": "Pna2_1", "lattice_lengths_A": [5.439, 6.42, 5.182], "face": "(010)", "cells_in_the_ending": 1, "outer_planes_before_relaxing": "ZnGeN₂, ZnGeN₂ at 1.7 Å", "on_the_relaxed_bare_face": "each element's outermost atom lies at a depth of 0.0 Å for N, 0.3 Å for Zn and 0.4 Å for Ge", "hse06_gap_eV": 3.26, "r2scan_rvv10_gap_without_spin_orbit_coupling_eV": 2.27, "spin_orbit_coupling_included": true, "bare_ionisation_energy_eV": 6.92, "bare_electron_affinity_eV": 3.66}, "film": {"formula": "Si", "space_group": "Fd-3m", "lattice_lengths_A": [5.431, 5.431, 5.431], "face": "(100)", "cells_in_the_ending": 1, "outer_planes_before_relaxing": "Si, Si at 1.4 Å, Si at 2.7 Å", "note": "The lattice lengths are the unstrained crystal's, and the bare levels the strained film's.", "hse06_gap_eV": 1.12, "r2scan_rvv10_gap_without_spin_orbit_coupling_eV": 0.72, "spin_orbit_coupling_included": false, "bare_ionisation_energy_eV": 5.28, "bare_electron_affinity_eV": 4.16}, "fit": "2 cells of Si(100) on 1 of ZnGeN₂(010), with [010] along [001], in 28.2 Å² and 86 atoms; the film is strained by +0.1% and −4.6% in the plane and +2.1% along its normal", "values": {"valence_offset_eV": 2.27, "conduction_offset_eV": 0.12, "work_of_separation_J_per_m2": 2.88, "shortest_distance_across_A": 1.78, "interface_dipole_eV": 0.63, "alignment": "between types I and II, as the two conduction edges are nearly level"}, "standard_errors": {"work_of_separation_J_per_m2": 0.07, "valence_offset_eV": 0.02, "conduction_offset_eV": 0.02, "interface_dipole_eV": 0.05, "shortest_distance_across_A": 0.01}, "definitions": {"valence_offset_eV": "The film's valence edge less the substrate's.", "conduction_offset_eV": "The film's conduction edge less the substrate's.", "work_of_separation_J_per_m2": "The energy to part the interface into two relaxed slabs, with the film still strained.", "shortest_distance_across_A": "The shortest distance between an atom of the substrate and one of the film.", "interface_dipole_eV": "How far joining raises the film's levels against the substrate's, from where a common vacuum level puts them.", "standard_errors": "Rough allowances for tied endings, a field in a slab, charge in r²SCAN's bands or a semimetal's gap on the k-mesh. They aren't statistical, and leave out the method's own error."}, "search": ["the learned potential PET-MAD, with D3's dispersion, relaxed 32 placings of 2 pairs of endings, and has a work of separation of 2.98 J/m² for this one", "ZnGeN₂ ends, before relaxing and in one cell of its face, in ZnGeN₂, ZnGeN₂ at 1.7 Å", "Si ends, before relaxing and in one cell of its face, in Si, Si at 1.4 Å, Si at 2.7 Å", "the far face of Si, away from the interface, is capped with hydrogen, which the count of atoms includes"], "other_endings": ["in the same DFT with ZnGeN₂ ending in another arrangement of the same planes, which ranks 0.10 J/m² behind: valence offset +2.22 eV, conduction offset +0.07 eV, dipole +0.54 eV and work of separation 2.73 J/m², with a bare ionisation energy of 6.96 eV for ZnGeN₂ and Si–N nearest across (its joined cell's furthest atom, of Si, moved 0.67 Å; less sure, for states deep in a bare slab's gap)", "another pair of endings ties with the first, in this ranking or in the potential's alone, so its values could have come first"], "bonding": "shortest distance across 1.78 Å (Si–N, the film's atom first); contacts within 1.17 times their covalent radii and 0.7 Å of both atoms' shortest: Si–N 7.1 per nm² at 1.78–1.82 Å", "structure": {"cell_A": [[5.182, 0.0, 0.0], [0.0, 5.439, 0.0], [0.0, 0.0, 56.0]], "symbols": "N Zn Ge N N Ge Zn N N Zn Ge N N Ge Zn N N Zn Ge N N Ge Zn N N Zn Ge N N Ge Zn N N Zn Ge N N Ge Zn N N Zn Ge N N Ge Zn N Si Si Si Si Si Si Si Si Si Si Si Si Si Si Si Si Si H H Si Si Si Si Si Si Si Si Si Si Si Si Si Si Si Si Si H H", "substrate_atoms": 48, "positions_from_the_learned_potential_A": [[0.71, 3.04, 6.64], [5.07, 4.74, 6.96], [2.37, 3.3, 7.05], [3.16, 4.91, 6.89], [3.17, 2.18, 8.26], [2.58, 0.43, 8.37], [5.18, 2.22, 8.32], [0.72, 0.35, 8.47], [3.31, 5.09, 9.9], [2.59, 3.19, 10.03], [5.18, 5.02, 10.0], [0.55, 3.24, 10.08], [0.56, 0.53, 11.5], [5.18, 2.3, 11.59], [2.6, 0.45, 11.6], [3.32, 2.36, 11.69], [0.73, 3.08, 13.11], [0.0, 4.99, 13.19], [2.59, 3.14, 13.2], [3.15, 4.91, 13.3], [3.15, 2.19, 14.71], [2.59, 0.42, 14.8], [0.0, 2.27, 14.81], [0.73, 0.36, 14.9], [3.32, 5.08, 16.32], [2.6, 3.17, 16.4], [5.18, 5.02, 16.41], [0.56, 3.25, 16.51], [0.56, 0.53, 17.92], [5.18, 2.3, 18.01], [2.6, 0.45, 18.02], [3.32, 2.36, 18.11], [0.73, 3.08, 19.53], [0.01, 4.98, 19.6], [2.59, 3.14, 19.6], [3.16, 4.9, 19.71], [3.15, 2.2, 21.12], [2.6, 0.43, 21.17], [5.18, 2.26, 21.23], [0.74, 0.36, 21.33], [3.34, 5.1, 22.71], [2.57, 3.22, 22.79], [0.02, 4.97, 22.81], [0.54, 3.21, 22.92], [0.59, 0.47, 24.36], [0.06, 2.46, 24.64], [2.6, 0.75, 24.14], [3.3, 2.5, 24.53], [2.86, 2.68, 47.98], [4.39, 1.55, 46.66], [3.1, 0.19, 45.28], [1.78, 1.53, 43.9], [3.07, 2.89, 42.52], [4.37, 1.53, 41.13], [3.07, 0.17, 39.75], [1.78, 1.53, 38.36], [3.07, 2.89, 36.97], [4.37, 1.53, 35.59], [3.07, 0.17, 34.2], [1.78, 1.53, 32.82], [3.07, 2.89, 31.43], [4.37, 1.53, 30.08], [3.12, 0.21, 28.66], [1.75, 1.51, 27.29], [2.63, 3.25, 25.98], [3.27, 3.02, 49.36], [1.79, 1.68, 48.18], [0.27, 5.4, 47.98], [1.8, 4.27, 46.66], [0.5, 2.91, 45.28], [4.37, 4.25, 43.9], [0.48, 0.17, 42.52], [1.78, 4.25, 41.13], [0.48, 2.89, 39.75], [4.37, 4.25, 38.36], [0.48, 0.17, 36.97], [1.78, 4.25, 35.59], [0.48, 2.89, 34.2], [4.37, 4.25, 32.82], [0.48, 0.17, 31.43], [1.79, 4.25, 30.01], [0.43, 2.86, 28.66], [4.36, 4.24, 27.25], [0.92, 5.14, 25.96], [0.68, 0.3, 49.36], [4.38, 4.4, 48.18]], "relaxed_positions_A": [[0.71, 3.04, 6.64], [5.07, 4.74, 6.96], [2.37, 3.3, 7.05], [3.16, 4.91, 6.89], [3.17, 2.18, 8.26], [2.58, 0.43, 8.37], [5.18, 2.22, 8.32], [0.72, 0.35, 8.47], [3.31, 5.09, 9.9], [2.59, 3.19, 10.03], [5.18, 5.02, 10.0], [0.55, 3.24, 10.08], [0.56, 0.53, 11.5], [5.18, 2.3, 11.59], [2.6, 0.45, 11.6], [3.32, 2.36, 11.69], [0.73, 3.08, 13.11], [0.0, 4.99, 13.19], [2.59, 3.14, 13.2], [3.15, 4.91, 13.3], [3.15, 2.19, 14.71], [2.59, 0.42, 14.8], [0.0, 2.27, 14.81], [0.73, 0.36, 14.9], [3.32, 5.08, 16.32], [2.6, 3.17, 16.4], [5.18, 5.02, 16.41], [0.56, 3.25, 16.51], [0.56, 0.53, 17.92], [5.18, 2.3, 18.01], [2.6, 0.45, 18.02], [3.32, 2.36, 18.11], [0.73, 3.08, 19.53], [0.01, 4.98, 19.62], [2.59, 3.14, 19.61], [3.16, 4.91, 19.71], [3.15, 2.2, 21.12], [2.59, 0.43, 21.19], [5.18, 2.25, 21.24], [0.74, 0.35, 21.33], [3.34, 5.1, 22.71], [2.58, 3.22, 22.8], [0.02, 4.97, 22.83], [0.55, 3.21, 22.92], [0.58, 0.47, 24.36], [0.07, 2.44, 24.66], [2.61, 0.73, 24.18], [3.31, 2.49, 24.54], [2.87, 2.71, 47.99], [4.4, 1.58, 46.67], [3.1, 0.21, 45.29], [1.79, 1.56, 43.91], [3.08, 2.92, 42.53], [4.38, 1.56, 41.14], [3.08, 0.2, 39.76], [1.79, 1.56, 38.37], [3.08, 2.92, 36.98], [4.38, 1.56, 35.6], [3.08, 0.2, 34.21], [1.79, 1.56, 32.83], [3.08, 2.92, 31.44], [4.37, 1.55, 30.1], [3.13, 0.24, 28.66], [1.74, 1.55, 27.29], [2.65, 3.29, 25.99], [3.28, 3.05, 49.37], [1.8, 1.7, 48.19], [0.28, 5.43, 47.99], [1.81, 4.3, 46.67], [0.51, 2.93, 45.29], [4.38, 4.28, 43.91], [0.49, 0.2, 42.53], [1.79, 4.28, 41.14], [0.49, 2.92, 39.76], [4.38, 4.28, 38.37], [0.49, 0.2, 36.98], [1.79, 4.28, 35.6], [0.49, 2.92, 34.21], [4.38, 4.28, 32.83], [0.49, 0.2, 31.44], [1.79, 4.28, 30.02], [0.44, 2.88, 28.69], [4.39, 4.26, 27.26], [0.96, 5.15, 25.97], [0.69, 0.33, 49.37], [4.39, 4.42, 48.19]], "largest_force_eV_per_A": 0.052}, "notes_on_the_results": {"warnings": ["Alone, the slab of Si has states deep in its gap, as a face that isn't fully reconstructed does. Its bare levels, the dipole and the work may therefore be far from a real surface's, and so may the line-up where the crystals hardly bond."]}, "run_times": ["structure search with the learned potential PET-MAD and D3 (86 atoms): 354 s on 16 vCPUs (AMD EPYC).", "r²SCAN+rVV10 potentials and edges of a bulk crystal in our DFT code, 2 runs (2 to 16 atoms): 5 to 10 s each on 16 vCPUs (AMD EPYC, Intel Xeon).", "HSE06 band edges of a bulk crystal in our DFT code, 2 runs (2 to 16 atoms): 6 to 16 s each on 16 vCPUs (AMD EPYC, Intel Xeon).", "r²SCAN+rVV10 relaxation of a slab in our DFT code, 5 runs (38 to 86 atoms): 44 to 191 s each on 16 vCPUs (AMD EPYC).", "r²SCAN+rVV10 single point of a slab in our DFT code, 5 runs (38 to 86 atoms): 16 to 66 s each on 16 vCPUs (AMD EPYC)."]}